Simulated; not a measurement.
{"formula": "Ca6Zn2N", "space_group": "P2_1/c", "property": "Bader charges", "method": {"name": "r²SCAN, with Bader's analysis of the density", "program": "our DFT code", "known_error": "In our tests on over 100 crystals, our DFT code's and VASP's mean charges of an element differed by 0.01 e in the median, and by about 0.3 e at most, in perchlorates, where our DFT code's match a calculation with all the electrons."}, "notes": ["A Bader charge is not an oxidation state: in a salt it's usually smaller, and in an alloy it also counts how the atoms share the space.", "Our own script averages the atoms' charges, and gives any maximum of the density on a bond between two like atoms of a non-metal or metalloid to those atoms."], "caution": "Some of these results are doubtful; see the notes after them.", "values": {"mean_charges_e": null}, "structure": {"cell": {"a": 6.978, "b": 7.278, "c": 12.012, "beta": 124.5}, "sites": [["Ca", "4e", 0.1482, 0.0163, 0.2352], ["Ca", "4e", 0.2235, 0.7218, 0.0432], ["Ca", "4e", 0.3241, 0.1854, 0.0424], ["Zn", "4e", 0.27, 0.065, 0.7494], ["N", "2a", 0, 0, 0]], "relaxed_in": "r²SCAN", "starting_structure": "a guess, made by putting other elements into a known structure and scaling its cell"}, "ground_state": {"method": "r²SCAN", "program": "our DFT code", "energy_above_hull_meV_per_atom": 8, "magnetic_order": "ferromagnetic", "kind_of_order_is_decided_in_this_method": false}, "notes_on_the_results": {"notes": ["A run for this analysis departs from the ground state's: a moment differs by 0.46 μB. So one of the two isn't converged, or they are in different states. For that reason its figures, which follow, don't count as the crystal's values.", "Bader charges, in e, as each element's mean: Ca +1.23, Zn −2.65 and N −2.10.", "The atoms' regions have mean volumes, in Å³, of: Ca 18.2, Zn 60.4 and N 21.0.", "The remaining notes are on the crystal's structure and ground state.", "The magnetic order is undecided, since the lowest states are too close to rank with confidence. DFT often gives a metal weak moments that the real one lacks, so this one's may not be real."]}, "run_times": {"this_property": ["Our DFT code, r²SCAN single point with Bader charges (18 atoms, 200 k-points, spin-polarised): 3.1 min on 16 vCPUs (Intel Xeon)."]}}